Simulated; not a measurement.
{"reaction": "Nb(CH3O)5 + HCOOH → Nb(CH3O)4(HCOO) + CH3OH", "what": "Protolysis in the gas: the HCOO of HCOOH takes the place of CH3O on Nb, and that leaves with its H.", "abbreviations": {"HCOO": "formate"}, "about": "One reaction of two uncharged molecules in the gas. The first is a precursor for atomic layer or chemical vapour deposition, a fragment of one or the product of its earlier exchanges, and the other a co-reactant, etchant, by-product or radical that it may meet. Such reactions run where doses overlap, and are only analogues of those on a surface. The reaction was listed by rule, so the same pair may react faster in another way, and its molecules may never have been made. Each is taken as a monomer, though some, such as BH3 and many of Al's, dimerise. Formulas show which atoms are joined, and no multiple bonds.", "method": {"program": "PySCF 2.15.1, in Gaussian basis sets with density fitting. Elements beyond Kr have scalar-relativistic core potentials, and lighter ones no relativity.", "search": "The learned potential OrbMol-v2 searched each molecule's shapes, conformers and spins. It sought the path from random guesses with the bonds half made, and by drawing the free molecules together, and followed each saddle down on both sides. Isomers of one complex are taken to interconvert freely.", "structures": "The lowest few forms of each molecule and the lowest path's saddles were relaxed in ωB97X-D3(BJ), in def2-TZVP with def2-SVP on C and H. So were that path's intermediates, and the reactants' complex and the deepest one where the potential binds them by over 34 kJ/mol, in one whole spin. That functional also gave the harmonic vibrations (by finite differences), the dipoles, the Mayer bond orders and the Hirshfeld charges, whose free atoms are spherical, spin-restricted Hartree–Fock ones.", "energies": "Single points on those structures in def2-TZVPD, with no counterpoise correction. ωB97M-V is the main method, and each molecule has the spin that is lowest in it. Open shells are unrestricted, and so is a singlet saddle, pair's complex or molecule with a partly filled d shell, where ωB97X-D3(BJ) finds that lower. Those states were tested for stability only in that functional, from which the others start. The d⁰ molecules of Cr, Ru and Os were tested too, unless a doubt says otherwise, but are taken as open shells only where all four functionals prefer that by 8 kJ/mol or more, since exact exchange favours it. Other singlet molecules are restricted and untested. r²SCAN has no exact exchange, and usually puts barriers too low. Spin–orbit coupling is left out, but for the levels of free O, OH and halogen atoms, which are from separate first-order PBE0 runs in our DFT code.", "thermal_terms": "Ideal gases at 1 bar, of rigid rotors with unscaled harmonic vibrations, each in one conformer. The entropy of modes under about 100 cm⁻¹ is damped by Grimme's formula. All the methods share these terms.", "rates": "Transition-state theory from the free reactants over each saddle, with Eckart's tunnelling. That is in series with their meeting, as hard spheres 5 Å across, and with the products' parting, by detailed balance with such a meeting (or for a single product, with its falling apart at kT/h). They're forward rates, in the limit of high pressure, with any complex in a steady state. An error of 10 kJ/mol changes one eightfold at 300 °C. The shared entropies' error can be tenfold too, and isn't in the spread."}, "known_errors": ["Against measurements on small molecules, ωB97M-V missed three of our five marks. Its reaction enthalpies are off by 7 kJ/mol on average (8%) in 27 cases with no transition metal, which passed, and by 20 (24%) in 14 with one, which missed. Its 16 rates of abstraction are off threefold on average, which passed. Its 12 other rates are off twentyfold, and their changes between like cases by 106%, which missed. The worst are its only two of transition metals: Ti(NMe2)4 with NH3 is ten million times too slow, for no known reason, and Fe(CO)4 with H2, which changes spin, 20,000 times too fast. Its 20 activation energies are off by 7 kJ/mol (42%), which missed. In that order CCSD(T), which lacks that Ti case, is off by 6%, 16%, elevenfold, eightfold and 21%. Four more cases have no calculated rate. Nearly all the rates are of silanes and germanes, and none is of Mo, W, Ru, Rh or Ir, nor of an exchange between centres, a silylation, an addition to an oxo or a transfer of O.", "In 47 random cases with a rate, most of them small, a separate search from other random starts gave one over ten times higher in 1 (2%), by 300,000 times, and over ten times lower in 2.", "DFT refines only the potential's lowest saddle for a stage, unless that fails. "], "molecules": {"Nb(CH3O)5": {"spin": "singlet", "reacting_bonds": ["Nb–O 1.90 Å, order 0.96"], "charges_e": ["Nb +1.00"], "dipole_D": 1.19, "symmetry_number": 1}, "HCOOH": {"spin": "singlet", "reacting_bonds": ["H–O 0.97 Å, order 0.95"], "dipole_D": 1.52, "symmetry_number": 1}, "Nb(CH3O)4(HCOO)": {"spin": "singlet", "reacting_bonds": ["Nb–O 2.26 Å, order 0.45; summed over that group's 2 donor atoms, 0.89"], "charges_e": ["Nb +0.97"], "dipole_D": 0.61, "symmetry_number": 2}, "CH3OH": {"spin": "singlet", "reacting_bonds": ["H–O 0.96 Å, order 0.98"], "dipole_D": 1.78, "symmetry_number": 1}}, "reaction_enthalpy_at_298_K_kJ_mol": {"ωB97M-V": -46.7, "PW6B95-D3(BJ)": -47.1, "PBE0-D3(BJ)": -41.5, "r²SCAN-D4": -47.9, "range": "6.4 kJ/mol, 14% of their mean size", "signs": "agree"}, "of_which_zero_point_kJ_mol": 0.9, "reaction_entropy_at_298_K_J_mol_K": -17.7, "ωB97M-V_reaction_free_energy_at_1_bar_kJ_mol": {"100 °C": -40.4, "200 °C": -39.0, "300 °C": -37.7, "400 °C": -36.4}, "paths": [{"whole_spin": "singlet", "tries": 88, "path": "The lowest found. A lower one may exist.", "stages": [{"no_barrier": "On the potential the free reactants can fall together into the products' complex with no barrier. ωB97X-D3(BJ) single points at 28 places on that approach, from +4 to -119 kJ/mol over those molecules in their lowest spins, show none over 4 kJ/mol, though one between two of them wouldn't show, and that functional and basis tend to bind more than ωB97M-V does."}], "lowest_complexes_found": [{"what": "the products' complex", "enthalpy_over_the_free_reactants_at_298_K_kJ_mol": {"ωB97M-V": -109.3, "PW6B95-D3(BJ)": -103.3, "PBE0-D3(BJ)": -105.1, "r²SCAN-D4": -113.1, "range": "9.8 kJ/mol, 9% of their mean size", "signs": "agree"}, "entropy_at_298_K_J_mol_K": -187.1, "parting": ["Nb–O 2.28 Å, order 0.36", "H–O 1.56 Å, order 0.21"], "forming": ["Nb–O 2.15 Å, order 0.47", "H–O 1.01 Å, order 0.81"], "charge_on_the_first_reactants_atoms_e": 0.19}, {"what": "the reactants' complex", "enthalpy_over_the_free_reactants_at_298_K_kJ_mol": {"ωB97M-V": -38.0, "PW6B95-D3(BJ)": -34.6, "PBE0-D3(BJ)": -38.5, "r²SCAN-D4": -39.8, "range": "5.2 kJ/mol, 14% of their mean size", "signs": "agree"}, "entropy_at_298_K_J_mol_K": -163.0, "parting": ["Nb–O 1.99 Å, order 0.72", "H–O 1.01 Å, order 0.88"], "forming": ["Nb–O 4.01 Å, order 0.00", "H–O 1.63 Å, order 0.10"], "charge_on_the_first_reactants_atoms_e": 0.11}]}], "rates": {"no_saddle": "The methods enter only by the reaction's free energy, so their agreement says nothing of the rate's error.", "°C": [100, 200, 300, 400], "log10_rate_constant_cm3_per_molecule_and_s": {"hard spheres": [-9.5, -9.4, -9.4, -9.3]}, "ωB97M-V_log10_chance_per_collision": [0.0, 0.0, 0.0, 0.0], "ωB97M-V_limited_at_300_°C_by": "the reactants' meeting, so this is only a ceiling, and the need to line up can make the real rate far lower"}, "run_times": ["search over shapes, conformers and spins, with the learned potential OrbMol-v2, 2 runs (25 to 26 atoms): 99 to 207 s each on 16 vCPUs (AMD EPYC, Intel Xeon).", "ωB97X-D3(BJ) relaxations and vibrations, and single points in four functionals, in PySCF, 2 runs (25 to 26 atoms): 2,175 to 2,899 s each on 16 vCPUs (AMD EPYC).", "search over shapes, conformers and spins, with the learned potential OrbMol-v2, 2 runs (5 to 6 atoms): 12 to 21 s each on 4 vCPUs (AMD EPYC).", "ωB97X-D3(BJ) relaxations and vibrations, and single points in four functionals, in PySCF, 2 runs (5 to 6 atoms): 31 to 63 s each on 4 vCPUs (AMD EPYC).", "search for a reaction's path, with the learned potential OrbMol-v2 (31 atoms): 1,603 s on 16 vCPUs (AMD EPYC).", "ωB97X-D3(BJ) single points along a path, in PySCF (31 atoms): 1,420 s on 32 vCPUs (Intel Xeon).", "ωB97X-D3(BJ) relaxation of a complex, its vibrations, and single points in four functionals, in PySCF, 2 runs (31 atoms): 4,219 to 5,213 s each on 32 vCPUs (Intel Xeon)."]}